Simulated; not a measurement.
{"formula": "Fr2Cu2TiS4", "space_group": "P4_2/mcm", "property": "orbital make-up of the electronic states", "method": {"name": "r²SCAN+rVV10, with Löwdin's projections of the states", "program": "our DFT code", "known_error": "In our tests on 61 crystals, our DFT code and VASP agreed within 0.05 eV on a centre and 1 point on a share nine times in ten, but another choice of orbitals often changes a share by 10 to 60% of itself, and typically moves a centre by 0.1 eV, or by 0.3 for an early metal's d and 0.7 for a metal's p."}, "notes": ["Our DFT code projects the states on free atoms' orbitals, made orthogonal by Löwdin's method, and our own script averages over energy, so counts and shares are approximate.", "A shell's centre is the mean energy of the middle 80% of its filled states, over all its element's atoms, and its marks are the means around their 10% and 90% points. Its count includes its share of the bonds, so a formally empty shell has one too.", "Energies are from the valence-band top, and states are counted down to −12 eV, or −17 for Ti 3d and S 3p. A shell may have gaps between its marks, so its centre is a mean and needn't be a level. Weight in a distant band can pull a mark far out, and the centre too.", "The shares of the highest filled and the lowest empty state are means over any states that are degenerate with them. Those within 0.3 eV can differ, since a flatter band nearby can outweigh that state.", "The rest of the states lies in shells that aren't named, such as most elements' outer s, or in no orbital, as between the atoms. At the lowest empty state it is so large that the named shells are a poor description. Most metals' empty p shells aren't projected on, so their neighbours' counts and shares take in part of that weight.", "The values leave out spin–orbit coupling.", "The remaining notes are on the crystal's structure and ground state.", "Nearly all the compounds of Fr from which the hull is built are copies of like elements' compounds, so a missing competing phase is likelier than usual.", "r²SCAN+rVV10 puts Cu's and Ag's filled d levels too high, so such a compound's gap is typically 0.6 to 1.1 eV too narrow, and can close."], "values": {"filled_shells": {"Cu 3d": {"electrons_per_atom": 9.7, "centre_eV": -1.74, "lower_mark_eV": -3.5, "upper_mark_eV": -0.5}, "Ti 3d": {"electrons_per_atom": 2.8, "centre_eV": -2.58, "lower_mark_eV": null, "upper_mark_eV": -0.8}, "S 3p": {"electrons_per_atom": 4.9, "centre_eV": -2.9, "lower_mark_eV": -4.5, "upper_mark_eV": -0.6}}, "shares_within_0.3_eV_of_the_valence_band_top_percent": {"S 3p": 48, "Cu 3d": 45, "Ti 3d": 3, "the rest": 4}, "shares_within_0.3_eV_of_the_conduction_band_bottom_percent": {"Ti 3d": 59, "S 3p": 11, "Cu 3d": 3, "the rest": 27}, "shares_of_the_highest_filled_state_percent": {"S 3p": 50, "Cu 3d": 47, "the rest": 2}, "shares_of_the_lowest_empty_state_percent": {"Ti 3d": 45, "S 3p": 9, "the rest": 46}}, "structure": {"cell": {"a": 5.654, "c": 14.046}, "sites": [["Fr", "4i", 0.2594, 0.2594, 0], ["Cu", "4e", 0, 0.5, 0.25], ["Ti", "2b", 0, 0, 0.25], ["S", "8o", 0.2384, 0.2384, 0.3384]], "relaxed_in": "r²SCAN+rVV10", "starting_structure": "a guess, made by putting other elements into another crystal's structure, with its cell estimated from like compounds, by learned potentials and a fit to DFT's volumes"}, "ground_state": {"method": "r²SCAN+rVV10", "program": "our DFT code", "energy_above_hull_meV_per_atom": 0, "magnetic_order": "none"}, "notes_on_the_results": {"notes": ["Part of Ti 3d lies far down, among the s bands, which pull its lower mark down to −7.4 eV, so that isn't given as a value."]}, "run_times": {"this_property": ["Our DFT code, r²SCAN+rVV10 single point with density of states (18 atoms, 75 k-points, 400-point k-mesh for the density of states): 75 s on 16 vCPUs (Intel Xeon)."]}}